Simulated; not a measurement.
{"film": "amorphous In–Zn oxide (In:Zn = 1:5)", "defect": "an added O₂ molecule", "series": "O₂ molecules in amorphous In–Zn oxide (In:Zn = 1:5), from site to site", "method": "Plane-wave PAW DFT in our DFT code, at the one k-point (¼, ¼, ¼) and at the film's own fixed lattice. r²SCAN found the structures, with the middle of a smooth cutoff at 330 eV in the searches and then at 540 eV. HSE06, DD-PBE0 and HISS are single points at those structures, at 510 eV. DD-PBE0 has 1/ε∞ = 0.253 of exact exchange, by the film's calculated ε∞, and HISS is a double range-separated hybrid. An even number of electrons was relaxed without spin, and then tested for a lower magnetic state in r²SCAN, but not in the hybrids. \"HSE06, relaxed\" is no single point, but has each structure converged again in HSE06. At each charge DFT relaxed starting structures about the site. Where a first round of those gave a form of the wanted sort, with an even number of electrons, a learned potential proposed more. The lowest form of that sort was taken, which needn't be the lowest in the cell. Where hops were searched, it then settled, step by step, into any lower minimum that it reaches with its charge kept, either over less than 0.2 eV or, if that minimum is no hop away, by a way no higher than its lowest hop. The film wasn't annealed about it. The two added O stay bonded: as a molecule at 0, a superoxide at −1 and a peroxide at −2. Unlike other even forms, the molecule was relaxed with spin, as a triplet, and has to keep at least 1.4 of its spin of 2 on its own atoms. Two separate added O may lie lower, and so may the charge −4, as two oxide ions. The first starts lay within about 3.5 Å of the chosen O, and were followed wherever they relaxed to. No dispersion correction was added, which would lower a molecule's energy in the film. Its turning and rattling are treated as harmonic vibrations, which is crude in a wide void. A hop moves the defect by over 1.5 Å, or changes which anions are bonded to each other. It keeps its charge all the way, and in r²SCAN has a barrier back of at least 0.15 eV. Ways on which the charge leaves for a band weren't aimed at, and don't count. A hop may only cross the void that it's in, and leaving that can take several times as much, so the lowest doesn't show how mobile it is. It starts beside its cell's widest void, so the barriers to leaving that are probably higher than those between narrower places. Only the triplet's moves to other voids were aimed at, and at most sites only to those in which the molecule has at least 1.6 of its spin. That shuts out narrow voids, and any where it shares its spin with the film's O. A way counts if it keeps 1.4 at every minimum, though it may have less at a saddle. Splitting, or bonding to the film's O as a singlet, may be easier. A hop's barrier is r²SCAN's highest saddle over the start, with no zero-point energy or correction for images. Where it has several, those within 0.1 eV of that one were tested too, and some lower ones, as where its prefactor is large. Its rate adds the waiting time over any of them that lengthens the wait by a quarter or more in some method. An untested one may still be the slowest. A rate is along that one way, and counts no time in any minimum but the start. A hop's end may fall further. A single hop may be undone, so these aren't the activation energies of diffusion. Climbing-image nudged elastic bands (NEBs) ran towards the likeliest neighbouring minima. A saddle was sought at each hump, and any that converged was relaxed down both sides, until saddles, or NEBs with no hump, joined the two ends, or a few rounds had run. The lowest hops found are given, with each sort of end in turn. Rates are from harmonic transition-state theory with quantum modes and no thermal expansion, times Skodje and Truhlar's tunnelling factor for a parabolic barrier. A prefactor is one saddle's rate divided by exp(−barrier/kT), so it includes the zero-point energy, which the barrier leaves out. Every method's rate has r²SCAN's prefactor, in which any other mode within 15 cm⁻¹ of zero counts as 15. The modes are the whole cell's, at the lower cutoff. Structures and charges are r²SCAN's. A way that was still unjoined after a few rounds of NEBs was dropped, unless those put it under every joined hop, in which case more were run. In, Ga and Zn count as bonded to O, F or N within 2.65, 2.35 and 2.5 Å, and to Cl within 0.35 more. Two anions are bonded within 2.1 Å, or 2.3 with Cl. A metal's count of O leaves out an added O₂. Its bond to O is broken or made if it passes that length by 0.15 Å on both sides.", "film's_making": "The film is modelled by 6 cubic, periodic and stoichiometric cells of 150 atoms, with no surface and no hydrogen of their own. A learned potential cooled each from a melt, at 30 K/ps from 1,900 to 700 K, at no pressure. Most compositions were cooled more slowly, but those like this one then tend to crystallise. 2 more of this film's cells were dropped for beginning to crystallise. r²SCAN relaxed the cells to zero pressure, though a cube keeps a shear stress of about 1 GPa, and aged them: it put a vacancy (neutral, and +2) or a proton at each O, or a hydride beside each metal atom, relaxed, undid that and relaxed again, and kept any form that was over 0.04 eV lower with no O–O or metal–metal bond. A wider search can still find lower ones. A sputtered or ALD film isn't made so, and its structure may differ.", "known_errors": "At 14 sites of seven such defects in two compositions, r²SCAN's search was repeated with about twice the starts and paths. Two, of F and Cl in an O's place, found lower starts and hadn't ended. Of the others' 14 lowest barriers, eight stayed within 0.05 eV, and six fell, by 3 to 23%, so a lower hop is often missed. Converged again in cells four times as large, in r²SCAN at the lower cutoff, 13 barriers moved by 0.06 eV (root mean square; 4% of their mean), and one of them by about 20%. Another, which moves 26 atoms, didn't converge there. At the same structures, 94 r²SCAN barriers, none of them O₂'s, differed in VASP by 0.05 eV (root mean square; 4% of their mean), and the oxide ion's by 9%. Against the RPA at the same structures, 131 barriers of F, Cl, N₂ and the oxide ion differed by 8% in r²SCAN, 4% in HSE06, 5% in DD-PBE0 and 14% in HISS (root mean squares, over their mean of 1.3 eV). These defects' prefactors weren't tested, and nor was the harmonic approximation.", "lab_check": "We know of no measured barrier or rate that is surely this defect's, so these values are unchecked.", "cell": {"atoms": "In12 Zn60 O78", "side_Å": 12.24, "film's_density_g/cm³": 5.92}, "site": "cell 3, site 132, an O that was chosen beside its cell's widest void", "charges": [{"charge": "0", "start": {"it_is": "a triplet O₂ molecule", "bonds": ["O–O at 1.217 Å"], "its_anions": [{"atom": "O", "its_metals_(and_how_many_O_each_has)": "none", "Bader_charge_e": -0.07, "spin": 0.9}, {"atom": "O", "its_metals_(and_how_many_O_each_has)": "Zn at 2.34 Å (4 O)", "Bader_charge_e": -0.11, "spin": 0.85}]}, "other_charges'_lowest_forms,_with_electrons_at_the_conduction_edge": {"−1": {"away_Å": 5.9, "over_this_start,_with_that_move_but_no_barrier_eV": {"r²SCAN": -0.82, "HSE06": -1.11, "DD-PBE0": -1.43, "HISS": -1.8, "HSE06, relaxed": -1.13}}, "−2": {"away_Å": 6.1, "over_this_start,_with_that_move_but_no_barrier_eV": {"r²SCAN": -0.27, "HSE06": -0.68, "DD-PBE0": -1.32, "HISS": -1.62, "HSE06, relaxed": -0.71}}}, "search": "12 relaxations at neighbouring places, 2 NEBs and 2 saddles, some of which may be the same", "hops": "None with a converged saddle, and its charge and spin kept all the way, was found within about 3.5 eV, which doesn't show that there is none.", "notes": ["r²SCAN's search found a way at about 2.07 eV on which its charge or spin doesn't stay in place, and which isn't counted.", "In r²SCAN, HSE06, DD-PBE0, HISS and relaxed HSE06, another charge's lowest form lies under this one, so it may sooner change its charge in a film that has free electrons. Doing so in place may take more."]}], "note_on_the_runs": "A run of rough relaxations has up to four, with the time of all and the steps of the longest.", "run_times": ["rough r²SCAN relaxations of a search, in our DFT code, 3 runs (152 atoms): 1,714 to 2,977 s each on 8 vCPUs (Intel Xeon).", "rough r²SCAN bands, with their saddles and descents, in our DFT code, 2 runs (152 atoms): 256 to 14,586 s each on 8 vCPUs (AMD EPYC, Intel Xeon)."]}